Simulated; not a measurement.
{"formula": "V3WMo8", "space_group": "Immm", "property": "Bader charges", "method": {"name": "r²SCAN, with Bader's analysis of the density", "program": "our DFT code", "known_error": "In our tests on over 100 crystals, our DFT code's and VASP's mean charges of an element differed by 0.01 e in the median, and by about 0.3 e at most, in perchlorates, where our DFT code's match a calculation with all the electrons."}, "notes": ["Sites are numbered by element in the order of the structure's list, and are given only where an element's atoms differ by 0.05 e or more.", "A Bader charge is not an oxidation state: in a salt it's usually smaller, and in an alloy it also counts how the atoms share the space.", "Our own script averages the atoms' charges, and gives any maximum of the density on a bond between two like atoms of a non-metal or metalloid to those atoms.", "Electrons between the atoms, as in an electride, count as an atom's unless the density has a maximum there.", "The values leave out spin–orbit coupling."], "structure": {"cell": {"a": 4.397, "b": 8.799, "c": 9.321}, "sites": [["V", "2a", 0, 0, 0], ["V", "4h", 0, 0.2519, 0.5], ["W", "2d", 0.5, 0, 0.5], ["Mo", "4i", 0, 0, 0.3327], ["Mo", "4j", 0.5, 0, 0.164], ["Mo", "8l", 0, 0.2488, 0.1662]], "relaxed_in": "r²SCAN", "starting_structure": "a guess, made by putting other elements into another crystal's structure, and relaxing or resizing it with learned potentials"}, "values": {"mean_charges_e": {"V": 0.72, "W": -0.31, "Mo": -0.23}, "charges_of_unlike_sites_e": {"Mo1": -0.15, "Mo2": -0.3, "Mo3": -0.24}, "mean_basin_volumes_Å3": {"V": 10.8, "W": 17.1, "Mo": 16.3}}, "ground_state": {"method": "r²SCAN", "program": "our DFT code", "energy_above_hull_meV_per_atom": 0, "magnetic_order": "none"}, "run_times": {"this_property": ["Our DFT code, r²SCAN single point with Bader charges (12 atoms, 540 k-points): 24 s on 16 vCPUs (Intel Xeon)."]}}